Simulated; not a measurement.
{"material": "P-6m2 MoP(10-10) on P2₁/m ZrSe₃(001)", "family": "metals on semiconductors and insulators", "design": {"substrate": "ZrSe3", "film": "MoP", "fit": 1}, "method": "One abrupt interface between two stoichiometric slabs in vacuum, at 0 K, with the film strained to the substrate. Indices are on the axes of each space group's standard setting. Each crystal was relaxed beforehand in r²SCAN+rVV10 in VASP. The learned potential PET-MAD ranked its faces and endings, and with D3 chose the arrangement, and but for magnetic metals and some other magnets set the film's thinning and inner displacements and each slab's far face, which DFT holds as they are. r²SCAN+rVV10 in our DFT code (PAW, 480 eV, dipole correction) relaxed up to 6 Å on each side of the interface, and the same atoms of each slab alone, for up to three pairs of endings. The values are those of the pair with the highest work of separation less the cost of its two cuts, which is the potential's less what the bare slabs gain in DFT. Band edges are those of the unstrained bulk crystals in HSE06, plus any spin–orbit shift from r²SCAN in VASP, lined up by the atoms' potentials in each slab's middle, and followed to the interface along any field there.", "check_against_measurements": {"summary": "The barriers were compared with published measurements on 249 pairs, whatever face was measured and with a pair's two barriers related by its measured gap, and were 0.45 eV off for electrons and 0.53 for holes (root mean square), with the largest misses on wide gaps. Their differences between two substrates under one metal beat predicting none, though for electrons only narrowly without the gaps of over 5 eV, but those between two metals on one substrate didn't: they were 0.44 eV off against 0.38, though 70% of those measured at 0.2 eV or more had the right sign. The works were compared with those of 62 pairs, mostly from liquid drops on ceramics or glass and then raised by 28% (the median by which the solid metals' calculated surface energies exceed their liquids' measured surface tensions), and were 0.76 J/m² too high on average, most of all on nitrides, SiC and diamond, and their differences were worse than predicting none (1.04 against 0.54 J/m²). The dipole is unchecked. Where two metals' barriers were calculated to differ by 0.65 eV or more, the measured difference was typically a third of that, so a ranking of metals is the calculation's, and may not hold in real contacts. The 25 electron barriers that were calculated at 0.6 eV or less, with 1.5 eV or more for holes, were 0.5 eV too low on average. About a fifth of the library was added after this comparison: most of its magnets, ordered alloys and semimetals, every crystal of over 24 atoms, and those with Pr, Nd or a noble gas. Eleven electron barriers with those metals, seven of them Cr's, were then 0.77 eV off, or 0.43 without Cr on BN, which was 2.2 eV too low. Three more were stopped unfinished.", "properties": {"electron barrier": {"bar": "missed, with an error in a change of substrate of 0.63 eV, against a bar of 0.40 and 1.31 for predicting no change", "least_change_taken_as_resolved": "0.65 eV"}, "hole barrier": {"bar": "missed, with an error in a change of substrate of 0.80 eV, against a bar of 0.40 and 1.71 for predicting no change", "least_change_taken_as_resolved": "0.8 eV"}}, "failed": {"a barrier's change between two metals on one substrate": "an error of 0.44 eV, against a bar of 0.40 and 0.38 for predicting no change", "work of separation": "an error in a change of 1.04 J/m², against a bar of 0.45 and 0.54 for predicting no change"}}, "known_limit": "Against measurements of liquid metals on crystals with a gap, this method's works of separation did worse than predicting no change. They are those of ideal, clean faces, and can be many times the measured ones, above all on diamond, SiC and nitrides.", "warnings": ["Nothing tests how far the two crystals would react in time, or whether this interface could be grown. Other faces, endings or oxygen contents can give very different values."], "substrate": {"formula": "ZrSe3", "space_group": "P2_1/m", "lattice_lengths_A": [5.418, 3.761, 9.544], "face": "(001)", "cells_in_the_ending": 1, "outer_planes_before_relaxing": "Se₂, Zr at 1.7 Å, Se at 2.6 Å", "on_the_relaxed_bare_face": "each element's outermost atom lies at a depth of 0.0 Å for Se and 1.6 Å for Zr", "hse06_gap_eV": 0.95, "r2scan_rvv10_gap_without_spin_orbit_coupling_eV": 0.56, "spin_orbit_coupling_included": true, "bare_ionisation_energy_eV": 5.7, "bare_electron_affinity_eV": 4.75}, "film": {"formula": "MoP", "space_group": "P-6m2", "lattice_lengths_A": [3.229, 3.229, 3.18], "face": "(10-10)", "cells_in_the_ending": 1, "outer_planes_before_relaxing": "P, Mo at 0.9 Å, P at 2.8 Å", "on_the_relaxed_bare_face": "each element's outermost atom lies at a depth of 0.0 Å for P and 1.0 Å for Mo", "note": "The lattice lengths are the unstrained crystal's, and the bare levels the strained film's.", "bare_work_function_eV": 5.42}, "fit": "6 cells of MoP(10-10) on 3 of ZrSe₃(001), with [1-210] along [1-10], in 61.1 Å² and 132 atoms; the film is strained by +2.3% and −3.0% in the plane and +0.7% along its normal", "values": {"electron_barrier_eV": 0.41, "hole_barrier_eV": 0.54, "work_of_separation_J_per_m2": 0.35, "shortest_distance_across_A": 3.3, "interface_dipole_eV": 0.26}, "standard_errors": {}, "definitions": {"electron_barrier_eV": "The substrate's conduction edge less the Fermi level.", "hole_barrier_eV": "The Fermi level less the substrate's valence edge.", "work_of_separation_J_per_m2": "The energy to part the interface into two relaxed slabs, with the film still strained.", "shortest_distance_across_A": "The shortest distance between an atom of the substrate and one of the film.", "interface_dipole_eV": "How far joining raises the film's levels against the substrate's, from where a common vacuum level puts them."}, "search": ["the learned potential PET-MAD, with D3's dispersion, relaxed 32 placings, and has a work of separation of 0.70 J/m² for this one", "ZrSe₃ ends, before relaxing and in one cell of its face, in Se₂, Zr at 1.7 Å, Se at 2.6 Å", "MoP ends, before relaxing and in one cell of its face, in P, Mo at 0.9 Å, P at 2.8 Å"], "other_endings": [], "bonding": "shortest distance across 3.30 Å (P–Se, the film's atom first); contacts within 1.17 times their covalent radii and 0.7 Å of both atoms' shortest: none", "structure": {"cell_A": [[3.761, 5.418, 0.0], [-7.522, 5.418, 0.0], [0.0, 0.0, 53.76]], "symbols": "Se Se Zr Se Se Zr Se Se Se Se Zr Se Se Zr Se Se Se Se Zr Se Se Zr Se Se Se Se Zr Se Se Zr Se Se Se Se Zr Se Se Zr Se Se Se Se Zr Se Se Zr Se Se Se Se Zr Se Se Zr Se Se Se Se Zr Se Se Zr Se Se Se Se Zr Se Se Zr Se Se Mo P Mo P Mo P Mo P Mo P Mo P Mo P Mo P Mo P Mo P Mo P Mo P Mo P Mo P Mo P Mo P Mo P Mo P Mo P Mo P Mo P Mo P Mo P Mo P Mo P Mo P Mo P Mo P Mo P Mo P", "substrate_atoms": 72, "positions_from_the_learned_potential_A": [[-6.58, 5.23, 7.0], [-2.83, 7.57, 7.03], [-0.94, 6.4, 8.65], [-4.7, 3.69, 9.64], [-2.82, 6.4, 10.63], [-2.82, 9.11, 11.62], [-0.94, 7.91, 13.22], [-4.7, 4.84, 13.28], [-2.82, 6.47, 16.46], [-2.82, 8.83, 16.52], [-0.94, 7.63, 18.12], [-4.7, 4.92, 19.09], [-2.82, 7.63, 20.11], [-6.58, 4.92, 21.08], [-4.7, 3.72, 22.69], [-0.94, 6.08, 22.74], [-2.82, 7.71, 25.92], [-2.82, 10.06, 25.98], [-4.7, 3.45, 27.58], [-0.94, 6.15, 28.59], [-2.79, 8.87, 29.59], [-2.81, 6.16, 30.6], [-4.74, 4.99, 32.22], [-0.89, 7.34, 32.22], [0.94, 5.23, 7.0], [0.93, 2.16, 7.03], [-4.7, 6.4, 8.65], [-4.7, 9.11, 9.64], [-6.58, 6.4, 10.63], [0.94, 3.69, 11.62], [-4.7, 7.91, 13.22], [2.82, 4.84, 13.28], [-6.58, 6.47, 16.46], [0.94, 3.41, 16.52], [-4.7, 7.63, 18.12], [2.82, 4.92, 19.09], [0.94, 2.21, 20.11], [0.94, 4.92, 21.08], [-4.7, 9.14, 22.69], [-4.7, 6.08, 22.74], [0.94, 2.29, 25.92], [0.94, 4.64, 25.98], [-4.7, 8.86, 27.58], [-4.69, 6.16, 28.59], [0.94, 3.45, 29.52], [-6.58, 6.18, 30.57], [2.73, 4.78, 32.1], [-4.71, 7.53, 32.07], [-2.82, 5.23, 7.0], [-2.83, 2.16, 7.03], [-0.94, 0.98, 8.65], [-0.94, 3.69, 9.64], [0.94, 6.4, 10.63], [-2.82, 3.69, 11.62], [-0.94, 2.49, 13.22], [-0.94, 4.84, 13.28], [0.94, 6.47, 16.46], [-2.82, 3.41, 16.52], [-0.94, 2.21, 18.12], [-0.94, 4.92, 19.09], [-2.82, 2.21, 20.11], [-2.82, 4.92, 21.08], [-0.94, 3.72, 22.69], [2.82, 6.08, 22.74], [-2.82, 2.29, 25.92], [-2.82, 4.64, 25.98], [-0.94, 3.45, 27.58], [-0.94, 0.74, 28.58], [-2.84, 3.44, 29.59], [0.95, 6.14, 30.58], [-0.92, 4.76, 32.07], [-0.84, 2.13, 32.1], [-2.2, 1.65, 46.76], [-0.63, 6.62, 46.05], [0.62, 5.71, 44.13], [-1.57, 5.26, 43.2], [-2.2, 1.65, 41.32], [-0.63, 6.62, 40.39], [0.63, 5.7, 38.51], [-1.55, 5.24, 37.58], [-0.3, 4.38, 35.69], [-0.67, 6.68, 34.81], [-0.32, 4.36, 46.76], [-2.51, 3.91, 46.05], [-1.26, 3.0, 44.13], [-3.45, 2.56, 43.2], [-0.32, 4.36, 41.32], [-2.51, 3.91, 40.39], [-1.25, 3.0, 38.52], [-3.44, 2.54, 37.63], [-2.22, 1.62, 35.76], [-2.55, 3.91, 34.72], [-4.71, 3.45, 46.76], [-3.14, 8.42, 46.05], [-1.89, 7.52, 44.13], [-4.08, 7.07, 43.2], [-4.7, 3.46, 41.32], [-3.14, 8.42, 40.39], [-1.89, 7.51, 38.52], [-4.09, 7.08, 37.58], [-2.82, 6.16, 35.78], [-3.1, 8.42, 34.72], [-2.83, 6.16, 46.76], [-5.02, 5.71, 46.05], [-3.77, 4.81, 44.13], [-5.96, 4.36, 43.2], [-2.82, 6.17, 41.32], [-5.02, 5.72, 40.39], [-3.76, 4.82, 38.52], [-5.97, 4.37, 37.63], [-4.7, 3.45, 35.84], [-4.98, 5.64, 34.82], [-7.21, 5.26, 46.76], [1.88, 4.81, 46.05], [-4.39, 9.33, 44.13], [0.94, 3.46, 43.2], [-7.21, 5.26, 41.32], [1.88, 4.81, 40.39], [-4.41, 9.32, 38.52], [0.94, 3.45, 37.53], [-5.35, 7.94, 35.7], [1.94, 4.81, 34.76], [-5.33, 7.97, 46.76], [-0.0, 2.1, 46.05], [-6.27, 6.62, 44.13], [-0.94, 0.75, 43.2], [-5.33, 7.97, 41.32], [-0.0, 2.1, 40.39], [-6.28, 6.62, 38.51], [-0.95, 0.75, 37.59], [-7.18, 5.28, 35.76], [-0.06, 2.1, 34.76]], "relaxed_positions_A": [[-6.58, 5.23, 7.0], [-2.83, 7.57, 7.03], [-0.94, 6.4, 8.65], [-4.7, 3.69, 9.64], [-2.82, 6.4, 10.63], [-2.82, 9.11, 11.62], [-0.94, 7.91, 13.22], [-4.7, 4.84, 13.28], [-2.82, 6.47, 16.46], [-2.82, 8.83, 16.52], [-0.94, 7.63, 18.12], [-4.7, 4.92, 19.09], [-2.82, 7.63, 20.11], [-6.58, 4.92, 21.08], [-4.7, 3.72, 22.69], [-0.94, 6.08, 22.74], [-2.82, 7.71, 25.92], [-2.82, 10.06, 25.98], [-4.7, 3.45, 27.58], [-0.95, 6.16, 28.54], [-2.82, 8.86, 29.56], [-2.82, 6.16, 30.53], [-4.69, 4.98, 32.13], [-0.95, 7.33, 32.13], [0.94, 5.23, 7.0], [0.93, 2.16, 7.03], [-4.7, 6.4, 8.65], [-4.7, 9.11, 9.64], [-6.58, 6.4, 10.63], [0.94, 3.69, 11.62], [-4.7, 7.91, 13.22], [2.82, 4.84, 13.28], [-6.58, 6.47, 16.46], [0.94, 3.41, 16.52], [-4.7, 7.63, 18.12], [2.82, 4.92, 19.09], [0.94, 2.21, 20.11], [0.94, 4.92, 21.08], [-4.7, 9.14, 22.69], [-4.7, 6.08, 22.74], [0.94, 2.29, 25.92], [0.94, 4.64, 25.98], [-4.7, 8.86, 27.58], [-4.69, 6.16, 28.54], [0.94, 3.45, 29.56], [-6.58, 6.16, 30.51], [2.87, 4.97, 32.12], [-4.73, 7.35, 32.13], [-2.82, 5.23, 7.0], [-2.83, 2.16, 7.03], [-0.94, 0.98, 8.65], [-0.94, 3.69, 9.64], [0.94, 6.4, 10.63], [-2.82, 3.69, 11.62], [-0.94, 2.49, 13.22], [-0.94, 4.84, 13.28], [0.94, 6.47, 16.46], [-2.82, 3.41, 16.52], [-0.94, 2.21, 18.12], [-0.94, 4.92, 19.09], [-2.82, 2.21, 20.11], [-2.82, 4.92, 21.08], [-0.94, 3.72, 22.69], [2.82, 6.08, 22.74], [-2.82, 2.29, 25.92], [-2.82, 4.64, 25.98], [-0.94, 3.45, 27.58], [-0.94, 0.74, 28.53], [-2.82, 3.44, 29.56], [0.94, 6.15, 30.51], [-0.91, 4.96, 32.13], [-0.99, 1.92, 32.12], [-2.2, 1.65, 47.34], [-0.63, 6.61, 46.63], [0.62, 5.71, 44.72], [-1.57, 5.26, 43.79], [-2.2, 1.65, 41.91], [-0.63, 6.62, 40.97], [0.63, 5.71, 39.09], [-1.57, 5.26, 38.17], [-0.33, 4.34, 36.33], [-0.62, 6.61, 35.33], [-0.32, 4.36, 47.34], [-2.51, 3.9, 46.63], [-1.26, 3.0, 44.72], [-3.45, 2.55, 43.79], [-0.31, 4.36, 41.91], [-2.51, 3.91, 40.97], [-1.25, 3.0, 39.09], [-3.45, 2.55, 38.18], [-2.19, 1.66, 36.33], [-2.54, 3.91, 35.26], [-4.7, 3.45, 47.34], [-3.14, 8.42, 46.63], [-1.88, 7.52, 44.72], [-4.08, 7.07, 43.79], [-4.7, 3.46, 41.91], [-3.13, 8.42, 40.97], [-1.88, 7.52, 39.1], [-4.07, 7.07, 38.17], [-2.82, 6.16, 36.32], [-3.11, 8.42, 35.26], [-2.82, 6.16, 47.34], [-5.02, 5.71, 46.63], [-3.76, 4.81, 44.72], [-5.96, 4.36, 43.79], [-2.82, 6.16, 41.91], [-5.01, 5.71, 40.97], [-3.76, 4.81, 39.1], [-5.96, 4.36, 38.18], [-4.7, 3.46, 36.34], [-5.02, 5.72, 35.33], [-7.21, 5.26, 47.34], [1.88, 4.81, 46.63], [-4.39, 9.32, 44.72], [0.94, 3.46, 43.79], [-7.21, 5.26, 41.91], [1.88, 4.81, 40.97], [-4.39, 9.32, 39.09], [0.94, 3.46, 38.17], [-5.31, 7.99, 36.33], [1.85, 4.82, 35.31], [-5.33, 7.97, 47.34], [-0.0, 2.1, 46.63], [-6.27, 6.61, 44.72], [-0.94, 0.75, 43.79], [-5.33, 7.97, 41.91], [-0.0, 2.1, 40.97], [-6.27, 6.61, 39.09], [-0.94, 0.75, 38.17], [-7.21, 5.25, 36.33], [0.03, 2.09, 35.31]], "largest_force_eV_per_A": 0.059}, "run_times": ["structure search with the learned potential PET-MAD and D3 (132 atoms): 159 s on 16 vCPUs (AMD EPYC).", "r²SCAN+rVV10 potentials and edges of a bulk crystal in our DFT code (8 atoms): 10 s on 16 vCPUs (AMD EPYC).", "HSE06 band edges of a bulk crystal in our DFT code (8 atoms): 9 s on 16 vCPUs (AMD EPYC).", "r²SCAN+rVV10 relaxation of a slab in our DFT code, 3 runs (60 to 132 atoms): 129 to 1,713 s each on 16 vCPUs (AMD EPYC).", "r²SCAN+rVV10 single point of a slab in our DFT code (132 atoms): 262 s on 60 vCPUs (Intel Xeon).", "r²SCAN+rVV10 single point of a slab in our DFT code, 2 runs (60 to 72 atoms): 66 to 133 s each on 16 vCPUs (AMD EPYC)."]}